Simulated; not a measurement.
{"formula": "HfZr2Rh5", "space_group": "Pbam", "property": "Bader charges", "method": {"name": "r²SCAN, with Bader's analysis of the density", "program": "our DFT code", "known_error": "In our tests on over 100 crystals, our DFT code's and VASP's mean charges of an element differed by 0.01 e in the median, and by about 0.3 e at most, in perchlorates, where our DFT code's match a calculation with all the electrons."}, "notes": ["Sites are numbered by element in the order of the structure's list, and are given only where an element's atoms differ by 0.05 e or more.", "A Bader charge is not an oxidation state: in a salt it's usually smaller, and in an alloy it also counts how the atoms share the space.", "Our own script averages the atoms' charges, and gives any maximum of the density on a bond between two like atoms of a non-metal or metalloid to those atoms.", "Electrons between the atoms, as in an electride, count as an atom's unless the density has a maximum there.", "The values leave out spin–orbit coupling."], "structure": {"cell": {"a": 5.605, "b": 10.915, "c": 4.266}, "sites": [["Hf", "2a", 0, 0, 0], ["Zr", "4h", 0.1572, 0.3539, 0.5], ["Rh", "2c", 0, 0.5, 0], ["Rh", "4g", 0.0982, 0.7569, 0], ["Rh", "4h", 0.1836, 0.1071, 0.5]], "relaxed_in": "r²SCAN", "starting_structure": "a guess, made by putting other elements into another crystal's structure, and relaxing or resizing it with learned potentials"}, "values": {"mean_charges_e": {"Hf": 1.68, "Zr": 1.7, "Rh": -1.02}, "charges_of_unlike_sites_e": {"Rh1": -1.01, "Rh2": -0.91, "Rh3": -1.13}, "mean_basin_volumes_Å3": {"Hf": 12.4, "Zr": 12.5, "Rh": 18.6}}, "ground_state": {"method": "r²SCAN", "program": "our DFT code", "energy_above_hull_meV_per_atom": 0, "magnetic_order": "none"}, "run_times": {"this_property": ["Our DFT code, r²SCAN single point with Bader charges (16 atoms, 378 k-points): 24 s on 16 vCPUs (AMD EPYC)."]}}